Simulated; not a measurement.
{"formula": "Sr3ZnPdO6", "space_group": "R-3c", "property": "elastic stiffness", "method": {"name": "r²SCAN, from the stresses under strains of about 1% with the atoms relaxed, at 0 K", "program": "dft", "known_error": "In our tests of r²SCAN on semiconductors and insulators without moments, the bulk modulus was typically 6% from the measured one (167 crystals), and the shear modulus 4%, mostly too high (57)."}, "notes": ["The constants are the independent ones, in Voigt's notation, with x along a and y in the plane of a and b.", "The first three moduli are a polycrystal's, as Hill's means of Reuss's and Voigt's bounds, and they give the sound speeds and the Debye temperature. The hydrostatic bulk modulus is a single crystal's, in the limit of zero pressure. The minimum conductivity is Cahill's estimate of what vibrations alone would carry in the same solid fully disordered, at high temperature, and isn't the crystal's.", "An elastically stable crystal can still have unstable vibrations.", "The remaining notes are on the crystal's structure and ground state.", "The gap of an oxide of Zn, Cd, In or tetravalent Sn in r²SCAN is often half the real one."], "values": {"bulk_modulus_GPa": 120, "shear_modulus_GPa": 60.4, "young_modulus_GPa": 155, "poisson_ratio": 0.29, "elastically_stable": true, "elastic_constants_GPa": {"C11": 206, "C12": 80.6, "C13": 65.7, "C33": 250, "C44": 48.3, "C14": 0.8}, "density_g_per_cm3": 5.95, "hydrostatic_bulk_modulus_GPa": 120, "bulk_modulus_bounds_GPa": [120, 121], "shear_modulus_bounds_GPa": [58.9, 61.9], "universal_anisotropy_index": 0.25, "bulk_over_shear_modulus": 2.0, "young_moduli_along_x_y_z_GPa": [167, 167, 220], "linear_compressibilities_along_x_y_z_per_TPa": [2.92, 2.92, 2.46], "longitudinal_sound_speed_km_per_s": 5.81, "transverse_sound_speed_km_per_s": 3.19, "mean_sound_speed_km_per_s": 3.55, "debye_temperature_K": 445, "minimum_lattice_thermal_conductivity_W_per_m_K": 1.2}, "structure": {"cell": {"a": 9.607, "c": 11.12}, "sites": [["Sr", "18e", 0.3658, 0, 0.25], ["Zn", "6a", 0, 0, 0.25], ["Pd", "6b", 0, 0, 0], ["O", "36f", 0.0211, 0.1731, 0.3871]], "relaxed_in": "r²SCAN", "starting_structure": "a guess, made by putting other elements into another crystal's structure, and relaxing or resizing it with learned potentials"}, "ground_state": {"method": "r²SCAN", "program": "dft", "energy_above_hull_meV_per_atom": 0, "magnetic_order": "none"}, "run_times": {"this_property": ["r²SCAN relaxation in a fixed cell for the elastic constants, 5 runs (22 atoms, 80 k-points): from 10 s (1 step) to 19 s (5 steps) on 16 vCPUs (AMD EPYC), summing to 81 s."]}}